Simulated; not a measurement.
{"material": "Pm-3m ZrIr₃(100) on Cm InGa₃N₄(010) [wurtzite (11-20)]", "family": "metals on semiconductors and insulators", "design": {"substrate": "InGa3N4", "film": "ZrIr3", "fit": 1}, "method": "One abrupt interface between two stoichiometric slabs in vacuum, at 0 K, with the film strained to the substrate. Indices are on the axes of each space group's standard setting. Each crystal was relaxed beforehand in r²SCAN+rVV10 in VASP. The learned potential PET-MAD ranked its faces and endings, and with D3 chose the arrangement, and but for magnetic metals and some other magnets set the film's thinning and inner displacements and each slab's far face, which DFT holds as they are. r²SCAN+rVV10 in our DFT code (PAW, 480 eV, dipole correction) relaxed up to 6 Å on each side of the interface, and the same atoms of each slab alone, for up to three pairs of endings. The values are those of the pair with the highest work of separation less the cost of its two cuts, which is the potential's less what the bare slabs gain in DFT. Band edges are those of the unstrained bulk crystals in HSE06, plus any spin–orbit shift from r²SCAN in VASP, lined up by the atoms' potentials in each slab's middle, and followed to the interface along any field there.", "check_against_measurements": {"summary": "The barriers were compared with published measurements on 249 pairs, whatever face was measured and with a pair's two barriers related by its measured gap, and were 0.45 eV off for electrons and 0.53 for holes (root mean square), with the largest misses on wide gaps. Their differences between two substrates under one metal beat predicting none, though for electrons only narrowly without the gaps of over 5 eV, but those between two metals on one substrate didn't: they were 0.44 eV off against 0.38, though 70% of those measured at 0.2 eV or more had the right sign. The works were compared with those of 62 pairs, mostly from liquid drops on ceramics or glass and then raised by 28% (the median by which the solid metals' calculated surface energies exceed their liquids' measured surface tensions), and were 0.76 J/m² too high on average, most of all on nitrides, SiC and diamond, and their differences were worse than predicting none (1.04 against 0.54 J/m²). The dipole is unchecked. Where two metals' barriers were calculated to differ by 0.65 eV or more, the measured difference was typically a third of that, so a ranking of metals is the calculation's, and may not hold in real contacts. The 25 electron barriers that were calculated at 0.6 eV or less, with 1.5 eV or more for holes, were 0.5 eV too low on average. About a fifth of the library was added after this comparison: most of its magnets, ordered alloys and semimetals, every crystal of over 24 atoms, and those with Pr, Nd or a noble gas. Eleven electron barriers with those metals, seven of them Cr's, were then 0.77 eV off, or 0.43 without Cr on BN, which was 2.2 eV too low. Three more were stopped unfinished.", "properties": {"electron barrier": {"bar": "missed, with an error in a change of substrate of 0.63 eV, against a bar of 0.40 and 1.31 for predicting no change", "least_change_taken_as_resolved": "0.65 eV"}, "hole barrier": {"bar": "missed, with an error in a change of substrate of 0.80 eV, against a bar of 0.40 and 1.71 for predicting no change", "least_change_taken_as_resolved": "0.8 eV"}}, "failed": {"a barrier's change between two metals on one substrate": "an error of 0.44 eV, against a bar of 0.40 and 0.38 for predicting no change", "work of separation": "an error in a change of 1.04 J/m², against a bar of 0.45 and 0.54 for predicting no change"}}, "known_limit": "Against measurements of liquid metals on crystals with a gap, this method's works of separation did worse than predicting no change. They are those of ideal, clean faces, and can be many times the measured ones, above all on diamond, SiC and nitrides. Our DFT code often warns that a k-mesh, which is shifted off Γ, lacks the crystal's symmetry. For 107 bulk crystals with that warning, the HSE06 gaps were within 0.1 eV of VASP's. Its effect on the slabs is untested.", "warnings": ["InGa₃N₄ is a small ordered cell, which stands for a crystal whose mixed atoms are usually disordered. Its gap and band edges may differ from a random one's by a few tenths of an eV.", "Nothing tests how far the two crystals would react in time, or whether this interface could be grown. Other faces, endings or oxygen contents can give very different values."], "substrate": {"formula": "InGa3N4", "space_group": "Cm", "lattice_lengths_A": [12.058, 3.263, 5.677], "face": "(010)", "cells_in_the_ending": 1, "outer_planes_before_relaxing": "InGa₃N₄, InGa₃N₄ at 1.6 Å", "on_the_relaxed_bare_face": "each element's outermost atom lies at a depth of 0.0 Å for N, 0.1 Å for In and 0.4 Å for Ga", "hse06_gap_eV": 2.19, "r2scan_rvv10_gap_without_spin_orbit_coupling_eV": 1.36, "spin_orbit_coupling_included": true, "bare_ionisation_energy_eV": 6.17, "bare_electron_affinity_eV": 3.99}, "film": {"formula": "ZrIr3", "space_group": "Pm-3m", "lattice_lengths_A": [3.943, 3.943, 3.943], "face": "(100)", "cells_in_the_ending": 1, "outer_planes_before_relaxing": "ZrIr, Ir₂ at 2.0 Å", "on_the_relaxed_bare_face": "each element's outermost atom lies at a depth of 0.0 Å for Zr and 0.1 Å for Ir", "note": "The lattice lengths are the unstrained crystal's, and the bare levels the strained film's.", "bare_work_function_eV": 4.76}, "fit": "4 cells of ZrIr₃(100) on 1 of InGa₃N₄(010), with [011] along [001], in 60.5 Å² and 160 atoms; the film is strained by +1.8% and −4.4% in the plane and +1.2% along its normal", "values": {"electron_barrier_eV": 0.93, "hole_barrier_eV": 1.25, "work_of_separation_J_per_m2": 3.95, "shortest_distance_across_A": 2.06, "interface_dipole_eV": -0.16}, "standard_errors": {}, "definitions": {"electron_barrier_eV": "The substrate's conduction edge less the Fermi level.", "hole_barrier_eV": "The Fermi level less the substrate's valence edge.", "work_of_separation_J_per_m2": "The energy to part the interface into two relaxed slabs, with the film still strained.", "shortest_distance_across_A": "The shortest distance between an atom of the substrate and one of the film.", "interface_dipole_eV": "How far joining raises the film's levels against the substrate's, from where a common vacuum level puts them."}, "search": ["the learned potential PET-MAD, with D3's dispersion, relaxed 32 placings of 2 pairs of endings, and has a work of separation of 3.83 J/m² for this one", "InGa₃N₄ ends, before relaxing and in one cell of its face, in InGa₃N₄, InGa₃N₄ at 1.6 Å", "ZrIr₃ ends, before relaxing and in one cell of its face, in ZrIr, Ir₂ at 2.0 Å", "InGa₃N₄'s indices are on its ordered cell's axes, and its (010) is the (11-20) face of its parent wurtzite"], "other_endings": ["in the same DFT with ZrIr₃ ending in Ir₂, ZrIr at 2.0 Å, which ranks 1.15 J/m² behind: electron barrier 0.59 eV, hole barrier 1.60 eV, dipole +0.60 eV and work of separation 2.80 J/m², with a bare work function of 5.17 eV for ZrIr₃ and Ir–N nearest across (its joined cell's furthest atom, of Ir, moved 0.20 Å)"], "bonding": "shortest distance across 2.06 Å (Zr–N, the film's atom first); contacts within 1.17 times their covalent radii and 0.7 Å of both atoms' shortest: Zr–N 6.6 per nm² at 2.06–2.11 Å, Ir–Ga 5.0 per nm² at 2.53–2.54 Å, Ir–In 1.7 per nm² at 2.59 Å", "structure": {"cell_A": [[5.677, 0.0, 0.0], [0.051, 10.665, 0.0], [0.0, 0.0, 48.0]], "symbols": "In Ga Ga Ga N N N N In Ga Ga Ga N N N N In Ga Ga Ga N N N N In Ga Ga Ga N N N N In Ga Ga Ga N N N N In Ga Ga Ga N N N N In Ga Ga Ga N N N N In Ga Ga Ga N N N N In Ga Ga Ga N N N N In Ga Ga Ga N N N N In Ga Ga Ga N N N N In Ga Ga Ga N N N N In Ga Ga Ga N N N N In Ga Ga Ga N N N N Ir Ir Zr Ir Ir Ir Zr Ir Ir Ir Zr Ir Ir Ir Zr Ir Ir Ir Zr Ir Ir Ir Zr Ir Ir Ir Zr Ir Ir Ir Zr Ir Ir Ir Zr Ir Ir Ir Zr Ir Ir Ir Zr Ir Ir Ir Zr Ir", "substrate_atoms": 112, "positions_from_the_learned_potential_A": [[2.76, 5.26, 7.38], [1.18, 2.55, 7.68], [2.64, 10.59, 7.65], [1.16, 7.87, 7.74], [2.9, 3.23, 7.44], [0.99, 0.77, 7.23], [2.8, 8.75, 7.57], [0.87, 6.09, 7.39], [5.63, 0.02, 8.91], [3.83, 8.04, 9.04], [5.7, 5.36, 8.97], [3.82, 2.66, 9.02], [5.69, 8.57, 9.1], [3.92, 6.1, 8.93], [0.02, 3.35, 9.03], [3.65, 0.7, 9.05], [2.88, 5.35, 10.63], [0.97, 2.7, 10.7], [2.79, 0.01, 10.69], [0.98, 7.96, 10.71], [2.87, 3.22, 10.68], [1.02, 0.77, 10.61], [2.85, 8.67, 10.7], [0.86, 6.0, 10.66], [0.0, 0.0, 12.29], [3.82, 8.04, 12.29], [5.67, 5.35, 12.29], [3.78, 2.62, 12.29], [0.04, 8.54, 12.29], [3.91, 6.12, 12.29], [5.66, 3.35, 12.29], [3.67, 0.67, 12.29], [2.87, 5.33, 13.93], [0.95, 2.71, 13.93], [2.81, 0.02, 13.93], [0.97, 7.96, 13.93], [2.86, 3.21, 13.93], [1.05, 0.78, 13.93], [2.85, 8.68, 13.93], [0.86, 6.0, 13.93], [0.0, 0.0, 15.56], [3.82, 8.04, 15.56], [5.67, 5.35, 15.56], [3.78, 2.62, 15.56], [0.04, 8.54, 15.56], [3.91, 6.12, 15.56], [5.66, 3.35, 15.56], [3.67, 0.67, 15.56], [2.87, 5.33, 17.19], [0.95, 2.71, 17.19], [2.81, 0.02, 17.19], [0.97, 7.96, 17.19], [2.86, 3.21, 17.19], [1.05, 0.78, 17.19], [2.85, 8.68, 17.19], [0.86, 6.0, 17.19], [0.0, 0.0, 18.82], [3.82, 8.04, 18.82], [5.67, 5.35, 18.82], [3.78, 2.62, 18.82], [0.04, 8.54, 18.82], [3.91, 6.12, 18.82], [5.66, 3.35, 18.82], [3.67, 0.67, 18.82], [2.87, 5.33, 20.45], [0.95, 2.71, 20.45], [2.81, 0.02, 20.45], [0.97, 7.96, 20.45], [2.86, 3.21, 20.45], [1.05, 0.78, 20.45], [2.85, 8.68, 20.45], [0.86, 6.0, 20.45], [0.0, 0.0, 22.08], [3.82, 8.04, 22.08], [5.67, 5.35, 22.08], [3.78, 2.62, 22.08], [0.04, 8.54, 22.08], [3.91, 6.12, 22.08], [5.66, 3.35, 22.08], [3.67, 0.67, 22.08], [2.87, 5.33, 23.72], [0.95, 2.71, 23.72], [2.81, 0.02, 23.72], [0.97, 7.96, 23.72], [2.86, 3.21, 23.72], [1.05, 0.78, 23.72], [2.85, 8.68, 23.72], [0.86, 6.0, 23.72], [5.73, 10.66, 25.35], [3.82, 8.04, 25.34], [5.66, 5.36, 25.34], [3.79, 2.63, 25.33], [0.04, 8.54, 25.33], [3.9, 6.11, 25.37], [5.66, 3.36, 25.32], [3.68, 0.68, 25.33], [2.85, 5.35, 27.03], [0.96, 2.74, 26.93], [2.83, 0.03, 26.95], [0.98, 7.98, 26.96], [2.85, 3.24, 26.94], [1.07, 0.8, 26.96], [2.86, 8.69, 26.96], [0.84, 6.03, 26.97], [0.11, 0.15, 28.66], [3.8, 8.12, 28.6], [0.03, 5.42, 28.62], [3.73, 2.72, 28.59], [0.06, 8.6, 28.53], [3.88, 6.13, 28.66], [5.65, 3.37, 28.48], [3.67, 0.72, 28.53], [1.93, 7.18, 40.77], [1.94, 9.85, 40.77], [0.51, 8.52, 38.85], [3.35, 8.52, 38.89], [1.92, 7.19, 36.87], [1.94, 9.85, 36.88], [0.5, 8.52, 34.88], [3.36, 8.51, 34.9], [1.93, 7.19, 32.89], [1.96, 9.84, 32.93], [0.47, 8.47, 30.59], [3.29, 8.53, 31.03], [1.9, 1.85, 40.77], [1.91, 4.52, 40.77], [0.49, 3.19, 38.85], [3.32, 3.19, 38.89], [1.9, 1.85, 36.87], [1.91, 4.52, 36.88], [0.47, 3.18, 34.88], [3.33, 3.19, 34.9], [1.93, 1.86, 32.91], [1.9, 4.51, 32.91], [0.41, 3.16, 30.55], [3.25, 3.19, 31.01], [4.78, 9.85, 40.77], [4.74, 1.85, 40.77], [3.31, 0.52, 38.85], [0.47, 0.52, 38.89], [4.78, 9.85, 36.87], [4.74, 1.85, 36.88], [3.32, 0.52, 34.89], [0.47, 0.52, 34.88], [4.75, 9.84, 32.86], [4.7, 1.86, 32.85], [3.33, 0.52, 30.6], [0.53, 0.51, 31.17], [4.75, 4.52, 40.77], [4.76, 7.18, 40.77], [3.34, 5.85, 38.85], [0.5, 5.85, 38.89], [4.75, 4.52, 36.87], [4.76, 7.19, 36.88], [3.34, 5.85, 34.87], [0.49, 5.85, 34.88], [4.76, 4.5, 32.85], [4.78, 7.18, 32.84], [3.38, 5.86, 30.66], [0.57, 5.81, 31.04]], "relaxed_positions_A": [[2.76, 5.26, 7.38], [1.18, 2.55, 7.68], [2.64, 10.59, 7.65], [1.16, 7.87, 7.74], [2.9, 3.23, 7.44], [0.99, 0.77, 7.23], [2.8, 8.75, 7.57], [0.87, 6.09, 7.39], [5.63, 0.02, 8.91], [3.83, 8.04, 9.04], [5.7, 5.36, 8.97], [3.82, 2.66, 9.02], [5.69, 8.57, 9.1], [3.92, 6.1, 8.93], [0.02, 3.35, 9.03], [3.65, 0.7, 9.05], [2.88, 5.35, 10.63], [0.97, 2.7, 10.7], [2.79, 0.01, 10.69], [0.98, 7.96, 10.71], [2.87, 3.22, 10.68], [1.02, 0.77, 10.61], [2.85, 8.67, 10.7], [0.86, 6.0, 10.66], [0.0, 0.0, 12.29], [3.82, 8.04, 12.29], [5.67, 5.35, 12.29], [3.78, 2.62, 12.29], [0.04, 8.54, 12.29], [3.91, 6.12, 12.29], [5.66, 3.35, 12.29], [3.67, 0.67, 12.29], [2.87, 5.33, 13.93], [0.95, 2.71, 13.93], [2.81, 0.02, 13.93], [0.97, 7.96, 13.93], [2.86, 3.21, 13.93], [1.05, 0.78, 13.93], [2.85, 8.68, 13.93], [0.86, 6.0, 13.93], [0.0, 0.0, 15.56], [3.82, 8.04, 15.56], [5.67, 5.35, 15.56], [3.78, 2.62, 15.56], [0.04, 8.54, 15.56], [3.91, 6.12, 15.56], [5.66, 3.35, 15.56], [3.67, 0.67, 15.56], [2.87, 5.33, 17.19], [0.95, 2.71, 17.19], [2.81, 0.02, 17.19], [0.97, 7.96, 17.19], [2.86, 3.21, 17.19], [1.05, 0.78, 17.19], [2.85, 8.68, 17.19], [0.86, 6.0, 17.19], [0.0, 0.0, 18.82], [3.82, 8.04, 18.82], [5.67, 5.35, 18.82], [3.78, 2.62, 18.82], [0.04, 8.54, 18.82], [3.91, 6.12, 18.82], [5.66, 3.35, 18.82], [3.67, 0.67, 18.82], [2.87, 5.33, 20.45], [0.95, 2.71, 20.45], [2.81, 0.02, 20.45], [0.97, 7.96, 20.45], [2.86, 3.21, 20.45], [1.05, 0.78, 20.45], [2.85, 8.68, 20.45], [0.86, 6.0, 20.45], [0.0, 0.0, 22.08], [3.82, 8.04, 22.08], [5.67, 5.35, 22.08], [3.78, 2.62, 22.08], [0.04, 8.54, 22.08], [3.91, 6.12, 22.08], [5.66, 3.35, 22.08], [3.67, 0.67, 22.08], [2.87, 5.33, 23.72], [0.95, 2.71, 23.72], [2.81, 0.02, 23.72], [0.97, 7.96, 23.72], [2.86, 3.21, 23.72], [1.05, 0.78, 23.72], [2.85, 8.68, 23.72], [0.86, 6.0, 23.72], [5.73, 10.66, 25.35], [3.82, 8.04, 25.34], [5.66, 5.36, 25.35], [3.79, 2.64, 25.34], [0.04, 8.54, 25.33], [3.9, 6.11, 25.37], [5.66, 3.36, 25.32], [3.68, 0.68, 25.33], [2.85, 5.35, 27.03], [0.96, 2.73, 26.92], [2.82, 0.03, 26.94], [0.98, 7.98, 26.95], [2.85, 3.24, 26.94], [1.06, 0.8, 26.97], [2.86, 8.69, 26.96], [0.84, 6.03, 26.98], [0.12, 0.15, 28.69], [3.79, 8.13, 28.62], [0.05, 5.43, 28.64], [3.73, 2.72, 28.6], [0.06, 8.6, 28.52], [3.88, 6.13, 28.65], [5.66, 3.36, 28.47], [3.67, 0.71, 28.52], [1.92, 7.17, 40.81], [1.93, 9.84, 40.81], [0.51, 8.5, 38.89], [3.35, 8.5, 38.93], [1.92, 7.17, 36.92], [1.93, 9.84, 36.92], [0.5, 8.5, 34.91], [3.35, 8.5, 34.96], [1.92, 7.17, 32.92], [1.95, 9.83, 32.95], [0.48, 8.45, 30.56], [3.3, 8.52, 31.08], [1.9, 1.84, 40.81], [1.91, 4.5, 40.81], [0.48, 3.17, 38.89], [3.32, 3.17, 38.93], [1.89, 1.84, 36.92], [1.91, 4.5, 36.92], [0.47, 3.17, 34.91], [3.32, 3.17, 34.96], [1.92, 1.85, 32.93], [1.9, 4.5, 32.93], [0.42, 3.15, 30.52], [3.25, 3.18, 31.05], [4.77, 9.83, 40.81], [4.73, 1.84, 40.81], [3.31, 0.5, 38.89], [0.47, 0.5, 38.93], [4.77, 9.84, 36.92], [4.73, 1.84, 36.92], [3.32, 0.5, 34.92], [0.47, 0.51, 34.94], [4.75, 9.82, 32.89], [4.69, 1.85, 32.88], [3.3, 0.51, 30.55], [0.51, 0.51, 31.23], [4.75, 4.5, 40.81], [4.76, 7.17, 40.81], [3.33, 5.84, 38.89], [0.49, 5.84, 38.93], [4.74, 4.5, 36.92], [4.76, 7.17, 36.92], [3.34, 5.84, 34.9], [0.5, 5.84, 34.94], [4.75, 4.49, 32.88], [4.76, 7.16, 32.86], [3.36, 5.85, 30.62], [0.55, 5.8, 31.09]], "largest_force_eV_per_A": 0.022}, "run_times": ["structure search with the learned potential PET-MAD and D3 (160 atoms): 469 s on 16 vCPUs (AMD EPYC).", "r²SCAN+rVV10 potentials and edges of a bulk crystal in our DFT code (8 atoms): 13 s on 16 vCPUs (AMD EPYC).", "HSE06 band edges of a bulk crystal in our DFT code (8 atoms): 9 s on 16 vCPUs (Intel Xeon).", "r²SCAN+rVV10 relaxation of a slab in our DFT code, 5 runs (48 to 160 atoms): 71 to 1,719 s each on 16 vCPUs (Intel Xeon).", "r²SCAN+rVV10 single point of a slab in our DFT code, 2 runs (160 atoms): 222 to 267 s each on 60 vCPUs (AMD EPYC).", "r²SCAN+rVV10 single point of a slab in our DFT code, 3 runs (48 to 112 atoms): 64 to 227 s each on 16 vCPUs (Intel Xeon)."]}